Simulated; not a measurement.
{"material": "P6/mmm VB₂(10-11) on I4/mcm KN₃(112)", "family": "metals on semiconductors and insulators", "design": {"substrate": "KN3", "film": "VB2", "fit": 1}, "method": "One abrupt interface between two stoichiometric slabs in vacuum, at 0 K, with the film strained to the substrate. Indices are on the axes of each space group's standard setting. Each crystal was relaxed beforehand in r²SCAN+rVV10 in VASP. The learned potential PET-MAD ranked its faces and endings, and with D3 chose the arrangement, and but for magnetic metals and some other magnets set the film's thinning and inner displacements and each slab's far face, which DFT holds as they are. r²SCAN+rVV10 in our DFT code (PAW, 480 eV, dipole correction) relaxed up to 6 Å on each side of the interface, and the same atoms of each slab alone, for up to three pairs of endings. The values are those of the pair with the highest work of separation less the cost of its two cuts, which is the potential's less what the bare slabs gain in DFT. Band edges are those of the unstrained bulk crystals in HSE06, plus any spin–orbit shift from r²SCAN in VASP, lined up by the atoms' potentials in each slab's middle, and followed to the interface along any field there.", "check_against_measurements": {"summary": "The barriers were compared with published measurements on 249 pairs, whatever face was measured and with a pair's two barriers related by its measured gap, and were 0.45 eV off for electrons and 0.53 for holes (root mean square), with the largest misses on wide gaps. Their differences between two substrates under one metal beat predicting none, though for electrons only narrowly without the gaps of over 5 eV, but those between two metals on one substrate didn't: they were 0.44 eV off against 0.38, though 70% of those measured at 0.2 eV or more had the right sign. The works were compared with those of 62 pairs, mostly from liquid drops on ceramics or glass and then raised by 28% (the median by which the solid metals' calculated surface energies exceed their liquids' measured surface tensions), and were 0.76 J/m² too high on average, most of all on nitrides, SiC and diamond, and their differences were worse than predicting none (1.04 against 0.54 J/m²). The dipole is unchecked. Where two metals' barriers were calculated to differ by 0.65 eV or more, the measured difference was typically a third of that, so a ranking of metals is the calculation's, and may not hold in real contacts. The 25 electron barriers that were calculated at 0.6 eV or less, with 1.5 eV or more for holes, were 0.5 eV too low on average. About a fifth of the library was added after this comparison: most of its magnets, ordered alloys and semimetals, every crystal of over 24 atoms, and those with Pr, Nd or a noble gas. Eleven electron barriers with those metals, seven of them Cr's, were then 0.77 eV off, or 0.43 without Cr on BN, which was 2.2 eV too low. Three more were stopped unfinished.", "properties": {"electron barrier": {"bar": "missed, with an error in a change of substrate of 0.63 eV, against a bar of 0.40 and 1.31 for predicting no change", "least_change_taken_as_resolved": "0.65 eV"}, "hole barrier": {"bar": "missed, with an error in a change of substrate of 0.80 eV, against a bar of 0.40 and 1.71 for predicting no change", "least_change_taken_as_resolved": "0.8 eV"}}, "failed": {"a barrier's change between two metals on one substrate": "an error of 0.44 eV, against a bar of 0.40 and 0.38 for predicting no change", "work of separation": "an error in a change of 1.04 J/m², against a bar of 0.45 and 0.54 for predicting no change"}}, "known_limit": "Against measurements of liquid metals on crystals with a gap, this method's works of separation did worse than predicting no change. They are those of ideal, clean faces, and can be many times the measured ones, above all on diamond, SiC and nitrides.", "warnings": ["Nothing tests how far the two crystals would react in time, or whether this interface could be grown. Other faces, endings or oxygen contents can give very different values."], "substrate": {"formula": "KN3", "space_group": "I4/mcm", "lattice_lengths_A": [6.058, 6.058, 6.907], "face": "(112)", "cells_in_the_ending": 1, "outer_planes_before_relaxing": "N, K₂N₄ at 0.7 Å, N at 1.5 Å, N at 2.7 Å", "on_the_relaxed_bare_face": "each element's outermost atom lies at a depth of 0.0 Å for N and 0.6 Å for K", "hse06_gap_eV": 5.52, "r2scan_rvv10_gap_without_spin_orbit_coupling_eV": 4.62, "spin_orbit_coupling_included": false, "bare_ionisation_energy_eV": 5.5, "bare_electron_affinity_eV": -0.02}, "film": {"formula": "VB2", "space_group": "P6/mmm", "lattice_lengths_A": [2.986, 2.986, 3.008], "face": "(10-11)", "cells_in_the_ending": 1, "outer_planes_before_relaxing": "B, V at 0.3 Å, B at 0.7 Å, B at 2.0 Å", "on_the_relaxed_bare_face": "each element's outermost atom lies at a depth of 0.0 Å for B and 0.4 Å for V", "note": "The lattice lengths are the unstrained crystal's, and the bare levels the strained film's.", "bare_work_function_eV": 4.73}, "fit": "8 cells of VB₂(10-11) on 2 of KN₃(112), with [2-1-1-3] along [1-10], in 94.3 Å² and 256 atoms; the film is strained by +1.1% and −1.5% in the plane and +0.3% along its normal", "values": {"electron_barrier_eV": 2.62, "hole_barrier_eV": 2.9, "work_of_separation_J_per_m2": 0.52, "shortest_distance_across_A": 2.25, "interface_dipole_eV": 2.13}, "standard_errors": {}, "definitions": {"electron_barrier_eV": "The substrate's conduction edge less the Fermi level.", "hole_barrier_eV": "The Fermi level less the substrate's valence edge.", "work_of_separation_J_per_m2": "The energy to part the interface into two relaxed slabs, with the film still strained.", "shortest_distance_across_A": "The shortest distance between an atom of the substrate and one of the film.", "interface_dipole_eV": "How far joining raises the film's levels against the substrate's, from where a common vacuum level puts them."}, "search": ["the learned potential PET-MAD, with D3's dispersion, relaxed 32 placings, and has a work of separation of 0.69 J/m² for this one", "KN₃ ends, before relaxing and in one cell of its face, in N, K₂N₄ at 0.7 Å, N at 1.5 Å, N at 2.7 Å", "VB₂ ends, before relaxing and in one cell of its face, in B, V at 0.3 Å, B at 0.7 Å, B at 2.0 Å"], "other_endings": [], "bonding": "shortest distance across 2.25 Å (V–N, the film's atom first); contacts within 1.17 times their covalent radii and 0.7 Å of both atoms' shortest: V–N 4.2 per nm² at 2.25–2.35 Å, B–K 7.4 per nm² at 3.04–3.33 Å, V–K 3.2 per nm² at 3.23–3.75 Å", "structure": {"cell_A": [[0.0, 8.568, 0.0], [-11.005, 0.0, 0.0], [0.0, 0.0, 43.2]], "symbols": "N K K N N N N N N K K N N N N N N K K N N N N N N K K N N N N N N K K N N N N N N K K N N N N N N K K N N N N N N K K N N N N N N K K N N N N N N K K N N N N N N K K N N N N N N K K N N N N N N K K N N N N N N K K N N N N N B V B B V B B V B B V B B V B B V B B V B B V B B V B B V B B V B B V B B V B B V B B V B B V B B V B B V B B V B B V B B V B B V B B V B B V B B V B B V B B V B B V B B V B B V B B V B B V B B V B B V B B V B B V B B V B B V B B V B B V B B V B B V B B V B B V B B V B B V B B V B B V B", "substrate_atoms": 112, "positions_from_the_learned_potential_A": [[-4.84, 6.43, 6.62], [-3.15, 8.49, 7.19], [-3.15, 4.36, 7.19], [-0.33, 6.43, 7.24], [-0.37, 2.14, 7.23], [-0.37, 0.97, 7.23], [-0.36, 3.32, 7.22], [-1.33, 6.43, 7.87], [-2.85, 2.14, 9.02], [-0.95, 4.3, 9.87], [-0.95, 8.56, 9.87], [-3.72, 2.14, 9.8], [-3.69, 6.42, 9.87], [-3.69, 5.25, 9.88], [-3.7, 7.6, 9.87], [-4.6, 2.14, 10.59], [-0.58, 6.43, 11.83], [-4.25, 0.0, 12.57], [-4.25, 4.28, 12.57], [-1.5, 6.43, 12.57], [-1.5, 2.14, 12.57], [-1.5, 0.96, 12.57], [-1.5, 3.32, 12.57], [-2.42, 6.43, 13.32], [-3.92, 2.14, 14.52], [-2.08, 4.28, 15.26], [-2.08, 0.0, 15.26], [-4.84, 2.14, 15.26], [-4.84, 6.43, 15.26], [-4.84, 5.24, 15.26], [-4.84, 7.61, 15.26], [-0.25, 2.14, 16.01], [-1.75, 6.43, 17.21], [-5.42, 0.0, 17.95], [-5.42, 4.28, 17.95], [-2.67, 6.43, 17.95], [-2.67, 2.14, 17.95], [-2.67, 0.96, 17.95], [-2.67, 3.32, 17.95], [-3.59, 6.43, 18.69], [-5.05, 2.13, 19.92], [-3.2, 4.27, 20.57], [-3.19, 8.57, 20.6], [-0.43, 2.11, 20.7], [-0.44, 6.39, 20.76], [-0.43, 5.22, 20.78], [-0.46, 7.57, 20.74], [-1.32, 2.08, 21.47], [-2.98, 6.48, 22.65], [-1.04, 8.57, 23.42], [-1.13, 4.22, 23.4], [-3.65, 6.07, 23.52], [-4.0, 2.11, 23.63], [-4.16, 1.15, 24.3], [-3.84, 3.05, 22.97], [-4.33, 5.63, 24.37], [-10.34, 6.43, 6.62], [-8.65, 8.49, 7.19], [-8.65, 4.36, 7.19], [-5.83, 6.43, 7.24], [-5.87, 2.14, 7.23], [-5.87, 0.97, 7.23], [-5.87, 3.32, 7.22], [-6.83, 6.43, 7.87], [-8.35, 2.14, 9.02], [-6.45, 4.3, 9.87], [-6.45, 8.56, 9.87], [-9.23, 2.14, 9.8], [-9.2, 6.42, 9.87], [-9.2, 5.25, 9.88], [-9.2, 7.6, 9.87], [-10.1, 2.14, 10.59], [-6.08, 6.43, 11.83], [-9.75, 0.0, 12.57], [-9.75, 4.28, 12.57], [-7.0, 6.43, 12.57], [-7.0, 2.14, 12.57], [-7.0, 0.96, 12.57], [-7.0, 3.32, 12.57], [-7.92, 6.43, 13.32], [-9.42, 2.14, 14.52], [-7.59, 4.28, 15.26], [-7.59, 0.0, 15.26], [-10.34, 2.14, 15.26], [-10.34, 6.43, 15.26], [-10.34, 5.24, 15.26], [-10.34, 7.61, 15.26], [-5.76, 2.14, 16.01], [-7.25, 6.43, 17.21], [-10.92, 0.0, 17.95], [-10.92, 4.28, 17.95], [-8.17, 6.43, 17.95], [-8.17, 2.14, 17.95], [-8.17, 0.96, 17.95], [-8.17, 3.32, 17.95], [-9.09, 6.43, 18.69], [-10.55, 2.14, 19.93], [-8.69, 4.29, 20.62], [-8.69, 0.02, 20.61], [-5.93, 2.16, 20.7], [-5.95, 6.43, 20.75], [-5.97, 5.26, 20.74], [-5.93, 7.61, 20.77], [-6.81, 2.17, 21.47], [-8.44, 6.37, 22.72], [-6.54, 8.55, 23.44], [-6.53, 4.24, 23.44], [-9.12, 6.8, 23.58], [-9.49, 2.21, 23.68], [-9.3, 1.26, 23.04], [-9.69, 3.18, 24.32], [-9.8, 7.27, 24.41], [-7.45, 1.1, 36.58], [-8.28, 7.44, 36.15], [-6.31, 8.53, 36.14], [-6.67, 7.53, 34.65], [-7.46, 1.1, 34.28], [-8.25, 7.53, 33.98], [-5.88, 1.12, 32.67], [-6.66, 7.56, 32.35], [-7.45, 1.13, 32.02], [-7.84, 0.07, 30.71], [-5.87, 1.15, 30.4], [-6.66, 7.58, 30.07], [-7.05, 2.24, 28.76], [-7.84, 0.1, 28.46], [-5.86, 1.17, 28.09], [-6.24, 0.16, 26.62], [-7.02, 2.31, 26.62], [-7.83, 0.11, 26.2], [-4.7, 0.03, 36.58], [-5.53, 6.37, 36.15], [-3.56, 7.46, 36.14], [-3.92, 6.46, 34.65], [-4.71, 0.03, 34.28], [-5.5, 6.46, 33.98], [-3.13, 0.05, 32.67], [-3.91, 6.49, 32.35], [-4.7, 0.06, 32.02], [-5.09, 7.57, 30.71], [-3.13, 0.08, 30.4], [-3.91, 6.51, 30.07], [-4.29, 1.17, 28.76], [-5.07, 7.6, 28.47], [-3.13, 0.11, 28.09], [-3.48, 7.66, 26.63], [-4.26, 1.24, 26.49], [-5.11, 7.58, 26.24], [-7.45, 5.38, 36.58], [-8.28, 3.16, 36.15], [-6.31, 4.24, 36.14], [-6.67, 3.25, 34.65], [-7.46, 5.39, 34.28], [-8.25, 3.25, 33.98], [-5.88, 5.4, 32.67], [-6.66, 3.27, 32.35], [-7.45, 5.42, 32.02], [-7.84, 4.36, 30.71], [-5.87, 5.43, 30.4], [-6.66, 3.3, 30.07], [-7.05, 6.52, 28.77], [-7.84, 4.38, 28.46], [-5.86, 5.46, 28.09], [-6.24, 4.44, 26.64], [-7.02, 6.59, 26.63], [-7.83, 4.41, 26.22], [-1.95, 7.53, 36.58], [-2.78, 5.3, 36.15], [-0.81, 6.39, 36.14], [-1.17, 5.39, 34.65], [-1.96, 7.53, 34.28], [-2.74, 5.39, 33.98], [-0.38, 7.55, 32.67], [-1.16, 5.42, 32.35], [-1.95, 7.56, 32.02], [-2.33, 6.5, 30.71], [-0.37, 7.57, 30.4], [-1.16, 5.44, 30.07], [-1.54, 0.1, 28.77], [-2.34, 6.52, 28.47], [-0.35, 7.59, 28.1], [-0.74, 6.57, 26.67], [-1.51, 0.16, 26.65], [-2.31, 6.55, 26.21], [-4.7, 4.31, 36.58], [-5.53, 2.09, 36.15], [-3.56, 3.17, 36.14], [-3.92, 2.18, 34.65], [-4.71, 4.31, 34.28], [-5.5, 2.18, 33.98], [-3.13, 4.33, 32.67], [-3.91, 2.2, 32.35], [-4.7, 4.35, 32.02], [-5.09, 3.29, 30.71], [-3.13, 4.36, 30.4], [-3.91, 2.22, 30.07], [-4.29, 5.45, 28.76], [-5.07, 3.31, 28.46], [-3.13, 4.39, 28.09], [-3.49, 3.38, 26.61], [-4.27, 5.54, 26.49], [-5.11, 3.29, 26.22], [-10.21, 6.46, 36.58], [-0.03, 4.23, 36.15], [-9.06, 5.32, 36.14], [-9.42, 4.32, 34.65], [-10.21, 6.46, 34.28], [-11.0, 4.32, 33.98], [-8.63, 6.48, 32.67], [-9.42, 4.34, 32.35], [-10.2, 6.49, 32.02], [-10.59, 5.43, 30.71], [-8.63, 6.5, 30.4], [-9.41, 4.36, 30.07], [-9.79, 7.59, 28.77], [-10.58, 5.45, 28.47], [-8.63, 6.53, 28.1], [-9.0, 5.5, 26.66], [-9.77, 7.65, 26.5], [-10.62, 5.41, 26.24], [-1.95, 3.24, 36.58], [-2.78, 1.02, 36.15], [-0.81, 2.1, 36.14], [-1.17, 1.1, 34.65], [-1.96, 3.24, 34.28], [-2.74, 1.1, 33.98], [-0.38, 3.26, 32.67], [-1.16, 1.13, 32.35], [-1.95, 3.28, 32.02], [-2.33, 2.21, 30.71], [-0.37, 3.29, 30.4], [-1.16, 1.16, 30.07], [-1.54, 4.38, 28.77], [-2.34, 2.24, 28.46], [-0.36, 3.31, 28.1], [-0.73, 2.3, 26.64], [-1.52, 4.45, 26.64], [-2.31, 2.27, 26.2], [-10.21, 2.17, 36.58], [-0.03, 8.51, 36.15], [-9.06, 1.03, 36.14], [-9.42, 0.03, 34.65], [-10.21, 2.17, 34.28], [-11.0, 0.03, 33.98], [-8.63, 2.19, 32.67], [-9.42, 0.06, 32.35], [-10.2, 2.21, 32.02], [-10.59, 1.14, 30.71], [-8.63, 2.22, 30.4], [-9.41, 0.08, 30.07], [-9.79, 3.31, 28.76], [-10.57, 1.16, 28.47], [-8.63, 2.24, 28.09], [-9.0, 1.22, 26.64], [-9.76, 3.37, 26.49], [-10.62, 1.13, 26.23]], "relaxed_positions_A": [[-4.84, 6.43, 6.62], [-3.15, 8.49, 7.19], [-3.15, 4.36, 7.19], [-0.33, 6.43, 7.24], [-0.37, 2.14, 7.23], [-0.37, 0.97, 7.23], [-0.36, 3.32, 7.22], [-1.33, 6.43, 7.87], [-2.85, 2.14, 9.02], [-0.95, 4.3, 9.87], [-0.95, 8.56, 9.87], [-3.72, 2.14, 9.8], [-3.69, 6.42, 9.87], [-3.69, 5.25, 9.88], [-3.7, 7.6, 9.87], [-4.6, 2.14, 10.59], [-0.58, 6.43, 11.83], [-4.25, 0.0, 12.57], [-4.25, 4.28, 12.57], [-1.5, 6.43, 12.57], [-1.5, 2.14, 12.57], [-1.5, 0.96, 12.57], [-1.5, 3.32, 12.57], [-2.42, 6.43, 13.32], [-3.92, 2.14, 14.52], [-2.08, 4.28, 15.26], [-2.08, 0.0, 15.26], [-4.84, 2.14, 15.26], [-4.84, 6.43, 15.26], [-4.84, 5.24, 15.26], [-4.84, 7.61, 15.26], [-0.25, 2.14, 16.01], [-1.75, 6.43, 17.21], [-5.42, 0.0, 17.95], [-5.42, 4.28, 17.95], [-2.67, 6.43, 17.95], [-2.67, 2.14, 17.95], [-2.67, 0.96, 17.95], [-2.67, 3.32, 17.95], [-3.59, 6.43, 18.69], [-5.08, 2.14, 19.86], [-3.22, 4.3, 20.61], [-3.23, 8.6, 20.68], [-0.46, 2.13, 20.65], [-0.47, 6.42, 20.7], [-0.45, 5.24, 20.72], [-0.49, 7.59, 20.68], [-1.35, 2.12, 21.42], [-2.94, 6.5, 22.61], [-1.07, 8.63, 23.41], [-1.14, 4.3, 23.41], [-3.69, 6.13, 23.44], [-3.99, 2.09, 23.55], [-4.12, 1.08, 24.16], [-3.86, 3.09, 22.96], [-4.42, 5.73, 24.26], [-10.34, 6.43, 6.62], [-8.65, 8.49, 7.19], [-8.65, 4.36, 7.19], [-5.83, 6.43, 7.24], [-5.87, 2.14, 7.23], [-5.87, 0.97, 7.23], [-5.87, 3.32, 7.22], [-6.83, 6.43, 7.87], [-8.35, 2.14, 9.02], [-6.45, 4.3, 9.87], [-6.45, 8.56, 9.87], [-9.23, 2.14, 9.8], [-9.2, 6.42, 9.87], [-9.2, 5.25, 9.88], [-9.2, 7.6, 9.87], [-10.1, 2.14, 10.59], [-6.08, 6.43, 11.83], [-9.75, 0.0, 12.57], [-9.75, 4.28, 12.57], [-7.0, 6.43, 12.57], [-7.0, 2.14, 12.57], [-7.0, 0.96, 12.57], [-7.0, 3.32, 12.57], [-7.92, 6.43, 13.32], [-9.42, 2.14, 14.52], [-7.59, 4.28, 15.26], [-7.59, 0.0, 15.26], [-10.34, 2.14, 15.26], [-10.34, 6.43, 15.26], [-10.34, 5.24, 15.26], [-10.34, 7.61, 15.26], [-5.76, 2.14, 16.01], [-7.25, 6.43, 17.21], [-10.92, 0.0, 17.95], [-10.92, 4.28, 17.95], [-8.17, 6.43, 17.95], [-8.17, 2.14, 17.95], [-8.17, 0.96, 17.95], [-8.17, 3.32, 17.95], [-9.09, 6.43, 18.69], [-10.58, 2.15, 19.87], [-8.73, 4.27, 20.71], [-8.71, 0.01, 20.65], [-5.96, 2.16, 20.64], [-5.98, 6.44, 20.68], [-6.0, 5.27, 20.66], [-5.95, 7.62, 20.71], [-6.84, 2.18, 21.42], [-8.39, 6.4, 22.69], [-6.54, 8.56, 23.42], [-6.55, 4.23, 23.43], [-9.14, 6.8, 23.5], [-9.52, 2.28, 23.58], [-9.37, 1.29, 22.99], [-9.67, 3.3, 24.18], [-9.9, 7.23, 24.29], [-7.46, 1.09, 36.58], [-8.28, 7.43, 36.15], [-6.31, 8.51, 36.14], [-6.67, 7.52, 34.65], [-7.46, 1.09, 34.28], [-8.25, 7.52, 33.99], [-5.88, 1.11, 32.68], [-6.67, 7.54, 32.35], [-7.45, 1.12, 32.02], [-7.84, 0.06, 30.72], [-5.88, 1.13, 30.4], [-6.66, 7.56, 30.06], [-7.05, 2.22, 28.75], [-7.85, 0.08, 28.44], [-5.87, 1.15, 28.07], [-6.24, 0.15, 26.59], [-7.02, 2.3, 26.61], [-7.84, 0.1, 26.18], [-4.7, 0.02, 36.58], [-5.53, 6.36, 36.15], [-3.56, 7.44, 36.14], [-3.92, 6.45, 34.65], [-4.71, 0.02, 34.28], [-5.5, 6.45, 33.99], [-3.13, 0.04, 32.68], [-3.91, 6.47, 32.35], [-4.7, 0.05, 32.02], [-5.09, 7.56, 30.72], [-3.13, 0.07, 30.4], [-3.91, 6.49, 30.06], [-4.3, 1.15, 28.75], [-5.08, 7.58, 28.45], [-3.13, 0.08, 28.08], [-3.48, 7.65, 26.6], [-4.26, 1.22, 26.49], [-5.09, 7.59, 26.23], [-7.46, 5.37, 36.58], [-8.28, 3.14, 36.15], [-6.31, 4.23, 36.14], [-6.67, 3.23, 34.65], [-7.46, 5.37, 34.28], [-8.25, 3.23, 33.99], [-5.88, 5.39, 32.68], [-6.67, 3.26, 32.35], [-7.45, 5.4, 32.02], [-7.84, 4.34, 30.72], [-5.88, 5.42, 30.4], [-6.66, 3.28, 30.06], [-7.05, 6.5, 28.76], [-7.84, 4.36, 28.44], [-5.87, 5.43, 28.08], [-6.24, 4.43, 26.6], [-7.02, 6.58, 26.61], [-7.83, 4.4, 26.2], [-1.95, 7.51, 36.58], [-2.78, 5.29, 36.15], [-0.81, 6.37, 36.14], [-1.17, 5.37, 34.65], [-1.96, 7.51, 34.28], [-2.75, 5.37, 33.99], [-0.38, 7.53, 32.68], [-1.16, 5.4, 32.35], [-1.95, 7.55, 32.02], [-2.34, 6.48, 30.72], [-0.37, 7.56, 30.4], [-1.16, 5.42, 30.06], [-1.55, 0.08, 28.76], [-2.34, 6.51, 28.44], [-0.37, 7.57, 28.08], [-0.74, 6.56, 26.62], [-1.52, 0.16, 26.63], [-2.32, 6.54, 26.18], [-4.7, 4.3, 36.58], [-5.53, 2.07, 36.15], [-3.56, 3.16, 36.14], [-3.92, 2.16, 34.65], [-4.71, 4.3, 34.28], [-5.5, 2.16, 33.99], [-3.13, 4.32, 32.68], [-3.91, 2.19, 32.35], [-4.7, 4.33, 32.02], [-5.09, 3.27, 30.72], [-3.13, 4.35, 30.4], [-3.91, 2.21, 30.06], [-4.3, 5.44, 28.75], [-5.08, 3.3, 28.44], [-3.13, 4.36, 28.07], [-3.49, 3.37, 26.57], [-4.27, 5.52, 26.5], [-5.1, 3.29, 26.19], [-10.21, 6.44, 36.58], [-0.03, 4.22, 36.15], [-9.06, 5.3, 36.14], [-9.42, 4.3, 34.65], [-10.21, 6.44, 34.28], [-11.0, 4.3, 33.99], [-8.63, 6.46, 32.68], [-9.42, 4.33, 32.35], [-10.2, 6.47, 32.02], [-10.59, 5.41, 30.72], [-8.63, 6.49, 30.4], [-9.41, 4.35, 30.06], [-9.8, 7.57, 28.75], [-10.58, 5.43, 28.46], [-8.63, 6.5, 28.08], [-8.99, 5.49, 26.62], [-9.78, 7.62, 26.5], [-10.61, 5.42, 26.23], [-1.95, 3.23, 36.58], [-2.78, 1.0, 36.15], [-0.81, 2.09, 36.14], [-1.17, 1.09, 34.65], [-1.96, 3.23, 34.28], [-2.75, 1.09, 33.99], [-0.38, 3.25, 32.68], [-1.16, 1.12, 32.35], [-1.95, 3.26, 32.02], [-2.34, 2.2, 30.72], [-0.37, 3.27, 30.4], [-1.16, 1.14, 30.06], [-1.55, 4.36, 28.76], [-2.34, 2.22, 28.44], [-0.36, 3.29, 28.08], [-0.73, 2.29, 26.58], [-1.52, 4.44, 26.62], [-2.32, 2.26, 26.18], [-10.21, 2.16, 36.58], [-0.03, 8.5, 36.15], [-9.06, 1.02, 36.14], [-9.42, 0.02, 34.65], [-10.21, 2.16, 34.28], [-11.0, 0.02, 33.99], [-8.63, 2.18, 32.68], [-9.42, 0.05, 32.35], [-10.2, 2.19, 32.02], [-10.59, 1.13, 30.72], [-8.63, 2.21, 30.4], [-9.41, 0.07, 30.06], [-9.8, 3.29, 28.75], [-10.58, 1.15, 28.44], [-8.63, 2.22, 28.07], [-8.99, 1.21, 26.59], [-9.77, 3.35, 26.49], [-10.6, 1.14, 26.2]], "largest_force_eV_per_A": 0.072}, "run_times": ["structure search with the learned potential PET-MAD and D3 (256 atoms): 1,092 s on 16 vCPUs (AMD EPYC).", "r²SCAN+rVV10 potentials and edges of a bulk crystal in our DFT code (8 atoms): 4 s on 16 vCPUs (AMD EPYC).", "HSE06 band edges of a bulk crystal in our DFT code (8 atoms): 11 s on 16 vCPUs (AMD EPYC).", "r²SCAN+rVV10 relaxation of a slab in our DFT code, 3 runs (112 to 256 atoms): 55 to 463 s each on 16 vCPUs (AMD EPYC).", "r²SCAN+rVV10 single point of a slab in our DFT code (256 atoms): 306 s on 60 vCPUs (Intel Xeon).", "r²SCAN+rVV10 single point of a slab in our DFT code, 2 runs (112 to 144 atoms): 56 to 105 s each on 16 vCPUs (AMD EPYC)."]}